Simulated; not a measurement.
{"material": "a (111) superlattice of perovskite SrZrO₃ and BaZrO₃, with 3 and 1 planes of cations in turn, stress-free", "wanted": "its energy against competing phases", "series": ["a (111) superlattice of perovskite SrZrO₃ and BaZrO₃, stress-free: the number of planes of each changes"], "method": "Plane-wave PAW DFT in VASP 6.6.1 (a patched build, r10), at 0 K and without spin, in a neutral periodic cell, Sr₆Ba₂Zr₈O₂₄. It has a cutoff of 600 eV, mostly the GW potentials, a correction for Pulay stress, and 8 k-points, moved a quarter of a step off Γ. The learned potential PET-MAD searched for distortions from 34 shaken starts, and PBEsol relaxed its lowest 3 minima and went on from the lowest. Each functional relaxed the atoms and the lattice itself, and went on downhill wherever a vibration at Γ was unstable, alone or with a strain, whose stiffness was taken from the learned potential. So only distortions with this cell's period were tried. Each other phase has its own search and relaxations, in a cell and on a k-mesh of its own. HSE06's energies are for the r²SCAN+rVV10 structures, as PBEsol's on a fine k-mesh plus the hybrid's change from it on a coarse one.", "definitions": "A formula unit is that of the undoped host, SrZrO₃, with its share of any added or missing atoms. Energies have no zero-point or thermal part, and no surfaces. A cell's framework is the bonds of the cations on Zr's sites, up to 1.3 times each one's mean length. The cell counts as its phase while it keeps most of the ideal framework's bonds, gains few others, and keeps roughly its shape, so it may be tilted, distorted, or rebuilt around a dopant. Coordinations are Hoppe's effective ones. Other compounds of these elements, which weren't tried, may lie lower.", "known_errors": ["These energies have no check against measurements for such oxides.", "No superlattice has a check against measurements.", "In four cases, finer k-meshes moved these energies by up to 1.5 meV per formula unit (6% of that difference), and HSE06's by up to 4 meV (1% of that one).", "The learned potential slightly favours polar forms. Of the first 135 cells that were searched again from another seed, two ended lower, by 1 and 4 meV per formula unit. "], "a_formula_unit_could_split_into": {"perovskite SrZrO₃": 0.75, "perovskite BaZrO₃": 0.25}, "its energy over the compounds into which it could split, in meV per formula unit": {"r²SCAN+rVV10": 45.2, "PBEsol": 36.8, "LDA": 39.6, "HSE06": 44.4, "methods_agree_on_the_sign": "yes"}, "each_phase_in_r²SCAN+rVV10": {"perovskite": {"space_group": "P2_1", "a_b_c_A": [4.129, 4.129, 4.116], "volume_per_formula_unit_A3": 70.18, "mean_bond_A_and_coordination": {"Sr": [2.71, 8.2], "Ba": [2.858, 10.2], "Zr": [2.098, 6.0]}, "framework's_bonds": {"ideal": 48, "lost": 0, "new": 0}, "largest_shift_from_an_ideal_site_A": 0.45, "HSE06_gap_eV": 5.23}, "perovskite SrZrO₃": {"space_group": "Pnma", "a_b_c_A": [4.103, 4.103, 4.095], "volume_per_formula_unit_A3": 68.93, "mean_bond_A_and_coordination": {"Sr": [2.671, 7.8], "Zr": [2.097, 6.0]}, "framework's_bonds": {"ideal": 24, "lost": 0, "new": 0}, "largest_shift_from_an_ideal_site_A": 0.45, "HSE06_gap_eV": 5.35}, "perovskite BaZrO₃": {"space_group": "I4/mcm", "a_b_c_A": [4.192, 4.197, 4.192], "volume_per_formula_unit_A3": 73.77, "mean_bond_A_and_coordination": {"Ba": [2.96, 11.9], "Zr": [2.098, 6.0]}, "framework's_bonds": {"ideal": 24, "lost": 0, "new": 0}, "largest_shift_from_an_ideal_site_A": 0.1, "HSE06_gap_eV": 4.75}}, "run_times": ["a search with the learned potential PET-MAD, 3 runs (20 to 40 atoms): 70 to 268 s each on 16 vCPUs (AMD EPYC, Intel Xeon).", "PBEsol relaxation in VASP, 4 runs (40 atoms): 223 to 535 s each on 32 vCPUs (AMD EPYC, Intel Xeon).", "PBEsol forces on displaced atoms in VASP, 7 runs (40 atoms): 1,123 to 2,747 s each on 32 vCPUs (AMD EPYC, Intel Xeon).", "r²SCAN+rVV10 relaxation in VASP (40 atoms): 1,321 s on 32 vCPUs (AMD EPYC).", "PBEsol permittivity and Born charges by perturbation theory in VASP, 2 runs (40 atoms): 2,422 to 2,712 s each on 32 vCPUs (Intel Xeon).", "r²SCAN+rVV10 forces on displaced atoms in VASP, 5 runs (40 atoms): 1,090 to 1,537 s each on 32 vCPUs (AMD EPYC).", "r²SCAN+rVV10 relaxation under constant forces in VASP (40 atoms): 1,303 s on 32 vCPUs (AMD EPYC).", "r²SCAN+rVV10 levels on a fine mesh in VASP (40 atoms): 875 s on 32 vCPUs (AMD EPYC).", "PBEsol relaxation under constant forces in VASP (40 atoms): 589 s on 32 vCPUs (Intel Xeon).", "PBEsol levels on a fine mesh in VASP, 2 runs (40 atoms): 447 to 494 s each on 32 vCPUs (Intel Xeon).", "LDA relaxation in VASP (40 atoms): 343 s on 32 vCPUs (Intel Xeon).", "LDA forces on displaced atoms in VASP, 2 runs (40 atoms): 979 to 1,177 s each on 32 vCPUs (AMD EPYC, Intel Xeon).", "LDA permittivity and Born charges by perturbation theory in VASP (40 atoms): 1,093 s on 32 vCPUs (AMD EPYC).", "LDA relaxation under constant forces in VASP (40 atoms): 280 s on 32 vCPUs (AMD EPYC).", "LDA levels on a fine mesh in VASP (40 atoms): 680 s on 32 vCPUs (AMD EPYC).", "HSE06 single point in VASP, 3 runs (20 to 40 atoms): 317 to 1,614 s each on 32 vCPUs (AMD EPYC).", "dielectric-dependent hybrid single point in VASP (40 atoms): 1,167 s on 32 vCPUs (Intel Xeon).", "PBEsol relaxation in VASP, 6 runs (20 atoms): 110 to 1,376 s each on 16 vCPUs (AMD EPYC, Intel Xeon).", "PBEsol forces on displaced atoms in VASP, 3 runs (20 atoms): 511 to 1,087 s each on 16 vCPUs (AMD EPYC, Intel Xeon).", "r²SCAN+rVV10 relaxation in VASP, 3 runs (20 atoms): 866 to 1,271 s each on 16 vCPUs (AMD EPYC, Intel Xeon).", "PBEsol permittivity and Born charges by perturbation theory in VASP, 2 runs (20 atoms): 721 to 784 s each on 16 vCPUs (AMD EPYC).", "r²SCAN+rVV10 forces on displaced atoms in VASP, 4 runs (20 atoms): 717 to 1,099 s each on 16 vCPUs (AMD EPYC, Intel Xeon).", "LDA relaxation in VASP, 2 runs (20 atoms): 265 to 296 s each on 16 vCPUs (AMD EPYC).", "LDA forces on displaced atoms in VASP, 3 runs (20 atoms): 176 to 689 s each on 16 vCPUs (AMD EPYC).", "PBEsol levels on a fine mesh in VASP, 2 runs (20 atoms): 147 to 223 s each on 16 vCPUs (AMD EPYC, Intel Xeon)."]}